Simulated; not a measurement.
{"series": "Adsorption of Ta(NtBu)(NEt2)3 on H-ended (100) faces", "what_changes": "the semiconductor", "about": "These values are gathered from the members' own records, and the series may have further members that aren't given here. A pair of members is compared in the methods that have both. The methods disagree on it if two put it in opposite orders, each by more than any stated margin, and it's otherwise too close to tell if one is within that margin. Signs are counted likewise. A percentage is null where the mean size is within the margin. Agreement between methods doesn't show that they're right.", "quantities": [{"quantity": "adsorption energy, in eV", "methods_and_checks": ["Plane-wave PAW DFT, with one adsorbate in a periodic slab's cell. A learned potential proposed the poses, r²SCAN+rVV10 relaxed the best, and the other functionals took its lowest structure, which they relaxed again on metals and left as it was elsewhere, so another form may be lower in them. Each value is for the lowest structure found in which the adsorbate stays whole, counted from the clean slab and the free adsorbate, and is negative for binding. A member that reacted in every start, or in effect in its lowest structure, is missing. Reactions weren't searched for and no barrier was calculated, so a member with no remark on a lower product may be only metastable too. Members can also differ in their cell, as each one's coverage shows, and unlike surfaces in their slab's thickness and in how fully they're ended."], "members": [{"member": "Si(100)-(2×1), with one H on each dimer atom", "note": "0.4 per nm²; no bond to the surface; its class is unchecked against measurements", "r²SCAN+rVV10": -0.74, "rev-vdW-DF2": -0.72, "RPBE-D3": -0.69, "HSE06-D3": -0.93, "ωB97M-V": -0.95}, {"member": "Si₀.₅Ge₀.₅(100)-(2×1), with one H on each dimer atom", "note": "0.4 per nm²; no bond to the surface; its class is unchecked against measurements. ", "r²SCAN+rVV10": -0.8, "HSE06-D3": -1.02, "ωB97M-V": -1.0}, {"member": "Ge(100)-(2×1), with one H on each dimer atom", "note": "0.4 per nm²; no bond to the surface; its class is unchecked against measurements. ", "r²SCAN+rVV10": -0.81, "HSE06-D3": -1.03, "ωB97M-V": -1.0}]}]}